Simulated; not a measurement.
{"series": "The slip by 1/2[1 -1 0] on (1 1 1) in fluorite-type NiSi2, by biaxial strain", "what_changes": "the biaxial strain", "about": "These values are gathered from the members' own records, and the series may have further members that aren't given here. A pair of members is compared in the methods that have both. The methods disagree on it if two put it in opposite orders, each by more than any stated margin, and it's otherwise too close to tell if one is within that margin. Signs are counted likewise. A percentage is null where the mean size is within the margin. Agreement between methods doesn't show that they're right.", "quantities": [{"quantity": "the highest energy on the straight path, in mJ/m²", "methods_and_checks": [{"for": ["−2% of biaxial strain", "+2% of biaxial strain"], "about": "r²SCAN relaxed a member in the DFT code, with plane waves and PAW, and any other functional is a single point on that structure, scaled to its own volume but for HSE06 and TASK. The strain lies in the fault's plane, and the crystal is free along the normal. The energy of slip hasn't been checked against measurements. The effect of strain or of carriers hasn't been checked against measurements."}, {"for": ["none"], "about": "r²SCAN relaxed a member in the DFT code, with plane waves and PAW, and any other functional is a single point on that structure, scaled to its own volume but for HSE06 and TASK. The energy of slip hasn't been checked against measurements."}], "members": [{"member": "−2% of biaxial strain", "note": "The free path has a cusp or a jump between two of its points, so its true top may lie between them.", "r2SCAN": 947.0, "PBEsol": 1010.0, "RPBE": 867.0, "LDA": 999.0}, {"member": "none", "note": "The free path has a cusp or a jump between two of its points, so its true top may lie between them.", "r2SCAN": 1023.0, "PBEsol": 1105.0, "RPBE": 933.0, "LDA": 1106.0}, {"member": "+2% of biaxial strain", "r2SCAN": 1097.0, "PBEsol": 1163.0, "RPBE": 971.0, "LDA": 1183.0}], "agreement": {"margin": 5.0, "all methods": {"on_each_member's_sign": {"agree": 3, "disagree": 0}, "on_each_pair's_order": {"agree": 3, "disagree": 0}}, "PBEsol against r2SCAN": {"on_each_member's_sign": {"agree": 3, "disagree": 0}, "on_each_pair's_order": {"agree": 3, "disagree": 0}, "mean_difference": 70.3, "mean_absolute_difference_as_percent_of_the_mean_size": 6.9, "mean_absolute_difference_in_changes_between_members_as_percent_of_their_mean_size": 12.7}, "RPBE against r2SCAN": {"on_each_member's_sign": {"agree": 3, "disagree": 0}, "on_each_pair's_order": {"agree": 3, "disagree": 0}, "mean_difference": -98.7, "mean_absolute_difference_as_percent_of_the_mean_size": 9.7, "mean_absolute_difference_in_changes_between_members_as_percent_of_their_mean_size": 30.7}, "LDA against r2SCAN": {"on_each_member's_sign": {"agree": 3, "disagree": 0}, "on_each_pair's_order": {"agree": 3, "disagree": 0}, "mean_difference": 73.7, "mean_absolute_difference_as_percent_of_the_mean_size": 7.2, "mean_absolute_difference_in_changes_between_members_as_percent_of_their_mean_size": 22.7}}}, {"quantity": "the highest energy on the path that relaxes sideways, in mJ/m²", "methods_and_checks": [{"for": ["−2% of biaxial strain", "+2% of biaxial strain"], "about": "r²SCAN relaxed a member in the DFT code, with plane waves and PAW, and any other functional is a single point on that structure, scaled to its own volume but for HSE06 and TASK. The strain lies in the fault's plane, and the crystal is free along the normal. The energy of slip hasn't been checked against measurements. The effect of strain or of carriers hasn't been checked against measurements."}, {"for": ["none"], "about": "r²SCAN relaxed a member in the DFT code, with plane waves and PAW, and any other functional is a single point on that structure, scaled to its own volume but for HSE06 and TASK. The energy of slip hasn't been checked against measurements."}], "members": [{"member": "−2% of biaxial strain", "note": "The free path has a cusp or a jump between two of its points, so its true top may lie between them.", "r2SCAN": 682.0, "PBEsol": 763.0, "RPBE": 637.0, "LDA": 749.0}, {"member": "none", "note": "The free path has a cusp or a jump between two of its points, so its true top may lie between them.", "r2SCAN": 714.0, "PBEsol": 793.0, "RPBE": 654.0, "LDA": 792.0}, {"member": "+2% of biaxial strain", "r2SCAN": 743.0, "PBEsol": 866.0, "RPBE": 684.0, "LDA": 872.0}], "agreement": {"margin": 5.0, "all methods": {"on_each_member's_sign": {"agree": 3, "disagree": 0}, "on_each_pair's_order": {"agree": 3, "disagree": 0}}, "PBEsol against r2SCAN": {"on_each_member's_sign": {"agree": 3, "disagree": 0}, "on_each_pair's_order": {"agree": 3, "disagree": 0}, "mean_difference": 94.3, "mean_absolute_difference_as_percent_of_the_mean_size": 13.2, "mean_absolute_difference_in_changes_between_members_as_percent_of_their_mean_size": 72.1}, "RPBE against r2SCAN": {"on_each_member's_sign": {"agree": 3, "disagree": 0}, "on_each_pair's_order": {"agree": 3, "disagree": 0}, "mean_difference": -54.7, "mean_absolute_difference_as_percent_of_the_mean_size": 7.7, "mean_absolute_difference_in_changes_between_members_as_percent_of_their_mean_size": 24.6}, "LDA against r2SCAN": {"on_each_member's_sign": {"agree": 3, "disagree": 0}, "on_each_pair's_order": {"agree": 3, "disagree": 0}, "mean_difference": 91.3, "mean_absolute_difference_as_percent_of_the_mean_size": 12.8, "mean_absolute_difference_in_changes_between_members_as_percent_of_their_mean_size": 101.6}}}]}